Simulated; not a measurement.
{"material": "Pm-3m LaPb₃(111) on Fm-3m Li₂S(111)", "family": "metals on semiconductors and insulators", "design": {"substrate": "Li2S", "film": "LaPb3", "fit": 1}, "method": "One abrupt interface between two stoichiometric slabs in vacuum, at 0 K, with the film strained to the substrate. Indices are on the axes of each space group's standard setting. Each crystal was relaxed beforehand in r²SCAN+rVV10 in VASP. The learned potential PET-MAD ranked its faces and endings, and with D3 chose the arrangement, and but for magnetic metals and some other magnets set the film's thinning and inner displacements and each slab's far face, which DFT holds as they are. r²SCAN+rVV10 in our DFT code (PAW, 480 eV, dipole correction) relaxed up to 6 Å on each side of the interface, and the same atoms of each slab alone, for up to three pairs of endings. The values are those of the pair with the highest work of separation less the cost of its two cuts, which is the potential's less what the bare slabs gain in DFT. Band edges are those of the unstrained bulk crystals in HSE06, plus any spin–orbit shift from r²SCAN in VASP, lined up by the atoms' potentials in each slab's middle, and followed to the interface along any field there.", "check_against_measurements": {"summary": "The barriers were compared with published measurements on 249 pairs, whatever face was measured and with a pair's two barriers related by its measured gap, and were 0.45 eV off for electrons and 0.53 for holes (root mean square), with the largest misses on wide gaps. Their differences between two substrates under one metal beat predicting none, though for electrons only narrowly without the gaps of over 5 eV, but those between two metals on one substrate didn't: they were 0.44 eV off against 0.38, though 70% of those measured at 0.2 eV or more had the right sign. The works were compared with those of 62 pairs, mostly from liquid drops on ceramics or glass and then raised by 28% (the median by which the solid metals' calculated surface energies exceed their liquids' measured surface tensions), and were 0.76 J/m² too high on average, most of all on nitrides, SiC and diamond, and their differences were worse than predicting none (1.04 against 0.54 J/m²). The dipole is unchecked. Where two metals' barriers were calculated to differ by 0.65 eV or more, the measured difference was typically a third of that, so a ranking of metals is the calculation's, and may not hold in real contacts. The 25 electron barriers that were calculated at 0.6 eV or less, with 1.5 eV or more for holes, were 0.5 eV too low on average. About a fifth of the library was added after this comparison: most of its magnets, ordered alloys and semimetals, every crystal of over 24 atoms, and those with Pr, Nd or a noble gas. Eleven electron barriers with those metals, seven of them Cr's, were then 0.77 eV off, or 0.43 without Cr on BN, which was 2.2 eV too low. Three more were stopped unfinished.", "properties": {"electron barrier": {"bar": "missed, with an error in a change of substrate of 0.63 eV, against a bar of 0.40 and 1.31 for predicting no change", "least_change_taken_as_resolved": "0.65 eV"}, "hole barrier": {"bar": "missed, with an error in a change of substrate of 0.80 eV, against a bar of 0.40 and 1.71 for predicting no change", "least_change_taken_as_resolved": "0.8 eV"}}, "failed": {"a barrier's change between two metals on one substrate": "an error of 0.44 eV, against a bar of 0.40 and 0.38 for predicting no change", "work of separation": "an error in a change of 1.04 J/m², against a bar of 0.45 and 0.54 for predicting no change"}}, "known_limit": "Against measurements of liquid metals on crystals with a gap, this method's works of separation did worse than predicting no change. They are those of ideal, clean faces, and can be many times the measured ones, above all on diamond, SiC and nitrides. Our DFT code often warns that a k-mesh, which is shifted off Γ, lacks the crystal's symmetry. For 107 bulk crystals with that warning, the HSE06 gaps were within 0.1 eV of VASP's. Its effect on the slabs is untested.", "warnings": ["Nothing tests how far the two crystals would react in time, or whether this interface could be grown. Other faces, endings or oxygen contents can give very different values."], "substrate": {"formula": "Li2S", "space_group": "Fm-3m", "lattice_lengths_A": [5.66, 5.66, 5.66], "face": "(111)", "cells_in_the_ending": 1, "outer_planes_before_relaxing": "Li, S at 0.8 Å, Li at 1.6 Å", "on_the_relaxed_bare_face": "each element's outermost atom lies at a depth of 0.0 Å for Li and 0.7 Å for S", "hse06_gap_eV": 4.32, "r2scan_rvv10_gap_without_spin_orbit_coupling_eV": 3.8, "spin_orbit_coupling_included": false, "bare_ionisation_energy_eV": 5.19, "bare_electron_affinity_eV": 0.87}, "film": {"formula": "LaPb3", "space_group": "Pm-3m", "lattice_lengths_A": [4.921, 4.921, 4.921], "face": "(111)", "cells_in_the_ending": 1, "outer_planes_before_relaxing": "LaPb₃, LaPb₃ at 2.8 Å", "on_the_relaxed_bare_face": "each element's outermost atom lies at a depth of 0.0 Å for Pb and 0.3 Å for La", "note": "The lattice lengths are the unstrained crystal's, and the bare levels the strained film's.", "bare_work_function_eV": 3.69}, "fit": "1 cell of LaPb₃(111) on 3 of Li₂S(111), with [1-10] along [1-21], in 41.6 Å² and 74 atoms; the film is strained by −0.4% and −0.4% in the plane and +0.5% along its normal", "values": {"electron_barrier_eV": 1.78, "hole_barrier_eV": 2.54, "work_of_separation_J_per_m2": 0.53, "shortest_distance_across_A": 2.94, "interface_dipole_eV": 1.04}, "standard_errors": {}, "definitions": {"electron_barrier_eV": "The substrate's conduction edge less the Fermi level.", "hole_barrier_eV": "The Fermi level less the substrate's valence edge.", "work_of_separation_J_per_m2": "The energy to part the interface into two relaxed slabs, with the film still strained.", "shortest_distance_across_A": "The shortest distance between an atom of the substrate and one of the film.", "interface_dipole_eV": "How far joining raises the film's levels against the substrate's, from where a common vacuum level puts them."}, "search": ["the learned potential PET-MAD, with D3's dispersion, relaxed 32 placings, and has a work of separation of 0.70 J/m² for this one", "Li₂S ends, before relaxing and in one cell of its face, in Li, S at 0.8 Å, Li at 1.6 Å", "LaPb₃ ends, before relaxing and in one cell of its face, in LaPb₃, LaPb₃ at 2.8 Å"], "other_endings": [], "bonding": "shortest distance across 2.94 Å (Pb–Li, the film's atom first); contacts within 1.17 times their covalent radii and 0.7 Å of both atoms' shortest: Pb–Li 7.2 per nm² at 2.94–2.95 Å, La–S 2.4 per nm² at 3.12 Å, La–Li 7.2 per nm² at 3.61–3.63 Å", "structure": {"cell_A": [[0.0, 6.932, 0.0], [-6.003, -3.466, 0.0], [0.0, 0.0, 46.08]], "symbols": "Li S Li Li S Li Li S Li Li S Li Li S Li Li S Li Li S Li Li S Li Li S Li Li S Li Li S Li Li S Li Li S Li Li S Li Li S Li Li S Li Li S Li Li S Li La Pb Pb Pb La Pb Pb Pb La Pb Pb Pb La Pb Pb Pb La Pb Pb Pb", "substrate_atoms": 54, "positions_from_the_learned_potential_A": [[-6.0, 3.47, 7.14], [-2.0, 1.16, 7.8], [-4.0, 2.31, 8.64], [-2.0, 1.15, 10.25], [-4.0, 2.31, 11.08], [-0.0, 0.0, 11.88], [-4.0, 2.31, 13.51], [-0.0, 0.0, 14.33], [-2.0, 1.16, 15.15], [-0.0, 0.0, 16.78], [-2.0, 1.16, 17.6], [-4.0, 2.31, 18.42], [-2.0, 1.16, 20.05], [-4.02, 2.32, 20.87], [-0.0, 0.0, 21.65], [-4.01, 2.31, 23.31], [-4.0, -0.0, 24.09], [-2.07, 1.22, 24.82], [-2.0, 3.47, 7.14], [-4.0, 4.62, 7.8], [-6.0, -1.15, 8.64], [-4.0, 4.62, 10.25], [-6.0, -1.16, 11.08], [-2.0, 3.47, 11.88], [-6.0, -1.16, 13.51], [-2.0, 3.47, 14.33], [-4.0, -2.31, 15.15], [-2.0, 3.47, 16.78], [-4.0, 4.62, 17.6], [-6.0, -1.16, 18.42], [-4.0, 4.62, 20.05], [-6.0, -1.18, 20.87], [-2.0, 3.47, 21.63], [-6.0, -1.16, 23.3], [-0.0, 6.93, 24.42], [-3.92, 4.64, 24.82], [-4.0, 0.0, 7.14], [-6.0, 1.16, 7.8], [-2.0, -1.15, 8.64], [-6.0, 1.15, 10.25], [-2.0, 5.78, 11.08], [-4.0, 0.0, 11.88], [-2.0, -1.16, 13.51], [-4.0, -0.0, 14.33], [-0.0, 4.62, 15.15], [-4.0, -0.0, 16.78], [-6.0, 1.16, 17.6], [-2.0, -1.16, 18.42], [-6.0, 1.16, 20.05], [-1.99, -1.14, 20.87], [-4.0, -0.0, 21.66], [-2.0, -1.15, 23.31], [-2.0, 3.46, 24.01], [-0.03, 4.53, 24.82], [-4.0, -0.0, 38.65], [-1.0, 1.75, 38.93], [-1.0, 5.18, 38.94], [-3.97, 3.47, 38.94], [-6.0, 3.46, 35.91], [-2.96, 5.13, 36.05], [-2.96, 1.79, 36.06], [-0.07, 3.46, 36.06], [-1.99, 3.45, 33.18], [-4.99, 1.72, 33.18], [-4.99, -1.75, 33.18], [-1.99, -0.01, 33.18], [-3.99, -0.02, 30.47], [-1.02, 1.75, 30.26], [-0.99, 5.15, 30.27], [-3.95, 3.46, 30.25], [-0.01, 6.92, 27.47], [-3.0, -1.7, 27.52], [-3.05, 1.7, 27.51], [-5.95, -0.03, 27.52]], "relaxed_positions_A": [[-6.0, 3.47, 7.14], [-2.0, 1.16, 7.8], [-4.0, 2.31, 8.64], [-2.0, 1.15, 10.25], [-4.0, 2.31, 11.08], [0.0, 0.0, 11.88], [-4.0, 2.31, 13.51], [0.0, 0.0, 14.33], [-2.0, 1.16, 15.15], [0.0, 0.0, 16.78], [-2.0, 1.16, 17.6], [-4.0, 2.31, 18.42], [-2.0, 1.16, 20.05], [-4.02, 2.32, 20.87], [-0.0, -0.0, 21.68], [-4.01, 2.3, 23.32], [-4.0, -0.01, 24.06], [-2.08, 1.21, 24.86], [-2.0, 3.47, 7.14], [-4.0, 4.62, 7.8], [-6.0, -1.15, 8.64], [-4.0, 4.62, 10.25], [-6.0, -1.16, 11.08], [-2.0, 3.47, 11.88], [-6.0, -1.16, 13.51], [-2.0, 3.47, 14.33], [-4.0, -2.31, 15.15], [-2.0, 3.47, 16.78], [-4.0, 4.62, 17.6], [-6.0, -1.16, 18.42], [-4.0, 4.62, 20.05], [-6.0, -1.18, 20.87], [-2.0, 3.46, 21.65], [-6.0, -1.16, 23.32], [-0.0, 6.92, 24.44], [-3.91, 4.65, 24.87], [-4.0, 0.0, 7.14], [-6.0, 1.16, 7.8], [-2.0, -1.15, 8.64], [-6.0, 1.15, 10.25], [-2.0, 5.78, 11.08], [-4.0, 0.0, 11.88], [-2.0, -1.16, 13.51], [-4.0, 0.0, 14.33], [0.0, 4.62, 15.15], [-4.0, 0.0, 16.78], [-6.0, 1.16, 17.6], [-2.0, -1.16, 18.42], [-6.0, 1.16, 20.05], [-1.98, -1.14, 20.87], [-4.0, -0.0, 21.66], [-2.0, -1.16, 23.32], [-2.0, 3.46, 24.03], [-0.01, 4.51, 24.86], [-3.99, 0.04, 38.75], [-1.0, 1.79, 39.02], [-0.99, 5.22, 39.03], [-3.96, 3.5, 39.04], [-5.99, 3.49, 36.0], [-2.95, 5.17, 36.15], [-2.95, 1.82, 36.15], [-0.06, 3.5, 36.15], [-1.98, 3.49, 33.28], [-4.98, 1.76, 33.28], [-4.98, -1.71, 33.28], [-1.98, 0.02, 33.28], [-3.98, 0.02, 30.58], [-1.01, 1.79, 30.34], [-0.98, 5.19, 30.36], [-3.94, 3.5, 30.34], [-0.02, 6.9, 27.56], [-3.04, -1.69, 27.61], [-3.06, 1.67, 27.59], [-5.94, -0.05, 27.6]], "largest_force_eV_per_A": 0.039}, "run_times": ["structure search with the learned potential PET-MAD and D3 (74 atoms): 106 s on 16 vCPUs (AMD EPYC).", "r²SCAN+rVV10 potentials and edges of a bulk crystal in our DFT code (3 atoms): 6 s on 16 vCPUs (AMD EPYC).", "HSE06 band edges of a bulk crystal in our DFT code (3 atoms): 5 s on 16 vCPUs (AMD EPYC).", "r²SCAN+rVV10 relaxation of a slab in our DFT code, 3 runs (20 to 74 atoms): 20 to 126 s each on 16 vCPUs (AMD EPYC).", "r²SCAN+rVV10 single point of a slab in our DFT code, 3 runs (20 to 74 atoms): 31 to 115 s each on 16 vCPUs (AMD EPYC, Intel Xeon)."]}